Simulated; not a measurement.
{"series": "Local modes of N_O–Si_Ga in crystalline InGaZnO₄, with Ga and Zn ordered in rows, by charge", "what_changes": "the charge", "about": "These values are gathered from the members' own records, and the series may have further members that aren't given here. A pair of members is compared in the methods that have both. The methods disagree on it if two put it in opposite orders, each by more than any stated margin, and it's otherwise too close to tell if one is within that margin. Signs are counted likewise. A percentage is null where the mean size is within the margin. Agreement between methods doesn't show that they're right.", "quantities": [{"quantity": "the harmonic wavenumber of the highest local vibrational mode of the defect's light atoms and their neighbours, in cm⁻¹", "methods_and_checks": ["Plane-wave PAW DFT in VASP, by finite displacements, in cells of 64 to 224 sites. Each method relaxes the defect itself, on one fixed lattice. A mode counts as local only outside the host's phonon bands, so a defect with none may still vibrate faster than one whose mode lies in a gap between them. Another method's value is for the mode that is highest in r²SCAN, though it may not be that method's own highest. It's r²SCAN's value times their ratio, which may be from a smaller cell or fewer k-points. A small v is a vacancy. For modes of heavier atoms, r²SCAN passed a check against 45 measured lines in semiconductors, with none in an oxide. It found no mode for one. Its harmonic values of the rest were 2.0% off on average and 9% at worst, and its changes between defects in one host were 8% off, with the right sign in 269 of the 270 that were over 3%. HSE06 was about 2% off, and PBEsol and RPBE 3 to 4% too low."], "members": [{"member": "0", "note": "In r²SCAN it lies 31% above the host's phonon bands. The light atom with the largest share is N (66%), which is nearest to Si at 1.70 Å and Ga at 1.94 Å.", "r²SCAN": 914.0, "HSE06": 916.0, "PBEsol": 886.0, "RPBE": 915.0}, {"member": "+1", "note": "In r²SCAN it lies 27% above the host's phonon bands. The light atom with the largest share is Si (42%), which is nearest to O at 1.64 Å and O at 1.67 Å.", "r²SCAN": 885.0, "HSE06": 897.0, "PBEsol": 834.0, "RPBE": 860.0}, {"member": "+2", "note": "In r²SCAN it lies 31% above the host's phonon bands. The light atom with the largest share is N (40%), which is nearest to O at 1.60 Å and Si at 1.74 Å.", "r²SCAN": 913.0, "HSE06": 928.0, "PBEsol": 892.0, "RPBE": 914.0}], "agreement": {"margin": 10.0, "all methods": {"on_each_member's_sign": {"agree": 3, "disagree": 0}, "on_each_pair's_order": {"agree": 2, "disagree": 0, "too_close_to_tell": 1}}, "HSE06 against r²SCAN": {"on_each_member's_sign": {"agree": 3, "disagree": 0}, "on_each_pair's_order": {"agree": 2, "disagree": 0, "too_close_to_tell": 1}, "mean_difference": 9.67, "mean_absolute_difference_as_percent_of_the_mean_size": 1.1, "mean_absolute_difference_in_changes_between_members_as_percent_of_their_mean_size": 44.8}, "PBEsol against r²SCAN": {"on_each_member's_sign": {"agree": 3, "disagree": 0}, "on_each_pair's_order": {"agree": 2, "disagree": 0, "too_close_to_tell": 1}, "mean_difference": -33.3, "mean_absolute_difference_as_percent_of_the_mean_size": 3.7, "mean_absolute_difference_in_changes_between_members_as_percent_of_their_mean_size": 103.4}, "RPBE against r²SCAN": {"on_each_member's_sign": {"agree": 3, "disagree": 0}, "on_each_pair's_order": {"agree": 2, "disagree": 0, "too_close_to_tell": 1}, "mean_difference": -7.67, "mean_absolute_difference_as_percent_of_the_mean_size": 1.0, "mean_absolute_difference_in_changes_between_members_as_percent_of_their_mean_size": 89.7}}}]}